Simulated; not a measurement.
{"formula": "FrLiCmO3", "space_group": "Cmcm", "property": "magnetic ground state among collinear orders", "method": {"name": "r²SCAN", "program": "dft", "known_error": "On compounds of Ce, Yb and the actinides in our tests, it told rightly whether a magnet has a net moment or is an antiferromagnet in 29 of 41, and gave moments to 30 of 43 that have no magnetic order."}, "notes": ["The moments are spins alone, and a site's is that within a sphere whose radius is about 0.4 of its atom's shortest bond.", "A label such as O1 counts that element's sites, in the structure's order.", "The values with spin–orbit coupling rest on a further run, with no atom moved and the spins started along c. All the others leave it out.", "The polarisation is averaged over about 0.1 eV.", "Nearly all the compounds of Cm and Fr from which the hull is built are copies of like elements' compounds, so a missing competing phase is likelier than usual.", "Without a U, r²SCAN can turn an insulating oxide or halide with moments into a metal.", "r²SCAN can choose the wrong magnetic order in a metal."], "caution": "Some of these results are doubtful; see the notes after them.", "values": {"magnetic_order": "ferromagnetic", "kind_of_order_is_decided_in_this_method": false, "net_moment_μB_per_formula_unit": 6.0, "magnetisation_T": 0.66, "site_moments_μB": {"Cm": 5.8, "O1": -0.1, "O2": -0.13}, "spin_polarisation_at_fermi_level_percent": 100, "whole_band_gap_of_the_insulating_spin_eV": 4.09, "with_spin_orbit": {"sizes_of_spin_moments_μB": {"Cm": 5.55}, "net_spin_moment_μB_per_formula_unit": 5.82}, "without_it_on_the_same_k_points": {"sizes_of_spin_moments_μB": {"Cm": 5.8}, "net_spin_moment_μB_per_formula_unit": 6.0}, "list_of_orders": [{"order": "parallel spins", "energy_meV_per_magnetic_atom": 0}, {"order": "spins opposed in none of the Cm–Cm pairs at 3.59 Å, none at 4.47 Å and all at 6.89 Å", "energy_meV_per_magnetic_atom": 1.0}, {"order": "spins opposed in half of the Cm–Cm pairs at 3.59 Å, none at 4.47 Å and 1/4 at 6.89 Å", "energy_meV_per_magnetic_atom": 17.3}, {"order": "spins opposed in all of the Cm–Cm pairs at 3.59 Å, none at 4.47 Å and half at 6.89 Å", "energy_meV_per_magnetic_atom": 34}, {"order": "spins opposed in none of the Cm–Cm pairs at 3.59 Å, all at 4.47 Å and none at 6.89 Å", "energy_meV_per_magnetic_atom": 74}]}, "structure": {"cell": {"a": 3.589, "b": 13.298, "c": 8.946}, "sites": [["Fr", "4c", 0, 0.2653, 0.25], ["Li", "4c", 0, 0.5434, 0.25], ["Cm", "4a", 0, 0, 0], ["O", "4c", 0, 0.9752, 0.25], ["O", "8f", 0, 0.401, 0.551]], "relaxed_in": "r²SCAN", "starting_structure": "a guess, made by putting other elements into another crystal's structure, with its cell estimated from like compounds, by learned potentials and a fit to DFT's volumes"}, "ground_state": {"method": "r²SCAN", "program": "dft", "energy_above_hull_meV_per_atom": 0}, "notes_on_the_results": {"notes": ["By their coarse meshes of k-points, the list's energies can be several meV off.", "The magnetic order is undecided, since the lowest states are too close to rank with confidence. One of them has opposed spins and no net moment, and the values are for another. The pairs that O bridges at over 140° are Cm–O–Cm at 4.47 Å (163°).", "This is the lowest state found from ten collinear starts. The list's distances and energies, per Cm, are from rougher runs with fewer k-points, on the structure relaxed from parallel spins. With the full k-points, and relaxed only where that promised a gain, the best other state lies 1.0 meV per Cm higher. The list leaves out further states, from +59 up.", "It is a half-metal, with its gap in the minority spin."]}}